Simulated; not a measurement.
{"series": "The wires of WC (WC type) along [10-10]", "what_changes": "the diameter, and with it the cross-section's shape and any surplus element", "about": "These values are gathered from the members' own records, and the series may have further members that aren't given here. A pair of members is compared in the methods that have both. The methods disagree on it if two put it in opposite orders, each by more than any stated margin, and it's otherwise too close to tell if one is within that margin. Signs are counted likewise. A percentage is null where the mean size is within the margin. Agreement between methods doesn't show that they're right.", "quantities": [{"quantity": "the ballistic conductance per area along [10-10], in 1/(fΩ m²)", "methods_and_checks": [{"for": ["0.46 nm, of W4C4", "0.65 nm, of W8C8", "0.83 nm, of W13C13", "0.97 nm, of W18C18"], "about": "Plane-wave DFT in VASP, for perfect, free-standing cuts through the crystal, relaxed in r²SCAN in their shortest repeat, and scaled to each other method's lattice. PBEsol+SOC has spin–orbit coupling. Sizes are nominal. The ballistic conductance counts the open channels at 300 K, and isn't a resistivity. It hasn't been checked against measurements."}, {"for": ["1.19 nm, of W27C27", "1.49 nm, of W42C42"], "about": "Plane-wave DFT in VASP, for perfect, free-standing cuts through the crystal, relaxed in r²SCAN in their shortest repeat, and scaled to each other method's lattice. Sizes are nominal. The ballistic conductance counts the open channels at 300 K, and isn't a resistivity. It hasn't been checked against measurements."}], "members": [{"member": "0.46 nm, of W4C4", "note": "An atom moved by 0.9 Å from the ideal cut, so this has partly rebuilt itself, and may no longer have the named faces or the crystal's packing. In r²SCAN, PBEsol, RPBE and PBEsol+SOC it has a gap, so only thermal carriers conduct, and their number is very unsure, as these functionals usually underestimate gaps. The work function is then counted from within that gap.", "r²SCAN": 0.0, "PBEsol": 0.0005, "RPBE": 0.0004, "PBEsol+SOC": 0.0006}, {"member": "0.65 nm, of W8C8", "note": "It has moments in r²SCAN, unlike the bulk in these runs. r²SCAN tends to overestimate a metal's moments, so they may be too large or spurious. The methods differ by over half on the largest moment, which is part of their spread. In r²SCAN, PBEsol, RPBE and PBEsol+SOC it has a gap, so only thermal carriers conduct, and their number is very unsure, as these functionals usually underestimate gaps. The work function is then counted from within that gap.", "r²SCAN": 0.0005, "PBEsol": 0.0057, "RPBE": 0.0051, "PBEsol+SOC": 0.0069}, {"member": "0.83 nm, of W13C13", "note": "It has moments in r²SCAN, unlike the bulk in these runs. r²SCAN tends to overestimate a metal's moments, so they may be too large or spurious. In r²SCAN two starts ended in different states of the spins, and this is the lowest that we found. PBEsol's state has some spin, which PBEsol+SOC leaves out, so their difference needn't have the size, or even the sign, of spin–orbit coupling's own effect.", "r²SCAN": 0.322, "PBEsol": 0.305, "RPBE": 0.29, "PBEsol+SOC": 0.336}, {"member": "0.97 nm, of W18C18", "note": "It has moments in r²SCAN, unlike the bulk in these runs. r²SCAN tends to overestimate a metal's moments, so they may be too large or spurious. The methods differ by over half on the largest moment, which is part of their spread. In r²SCAN two starts ended in different states of the spins, and this is the lowest that we found. In r²SCAN the conductance changes by over half within 0.1 eV of the chemical potential, so a small error in the levels would move it much.", "r²SCAN": 0.137, "PBEsol": 0.33, "RPBE": 0.321, "PBEsol+SOC": 0.225}, {"member": "1.19 nm, of W27C27", "note": "It has moments in r²SCAN, unlike the bulk in these runs. r²SCAN tends to overestimate a metal's moments, so they may be too large or spurious.", "r²SCAN": 0.159, "PBEsol": 0.194, "RPBE": 0.176}, {"member": "1.49 nm, of W42C42", "note": "It has moments in r²SCAN, unlike the bulk in these runs. r²SCAN tends to overestimate a metal's moments, so they may be too large or spurious. The methods differ by over half on the largest moment, which is part of their spread.", "r²SCAN": 0.14, "PBEsol": 0.196, "RPBE": 0.189}], "agreement": {"margin": 0.008, "all methods": {"on_each_member's_sign": {"agree": 4, "disagree": 0, "too_close_to_tell": 2}, "on_each_pair's_order": {"agree": 10, "disagree": 3, "too_close_to_tell": 2}}, "PBEsol against r²SCAN": {"on_each_member's_sign": {"agree": 4, "disagree": 0, "too_close_to_tell": 2}, "on_each_pair's_order": {"agree": 10, "disagree": 2, "too_close_to_tell": 3}, "mean_difference": 0.0454, "mean_absolute_difference_as_percent_of_the_mean_size": 40.4, "mean_absolute_difference_in_changes_between_members_as_percent_of_their_mean_size": 59.7}, "RPBE against r²SCAN": {"on_each_member's_sign": {"agree": 4, "disagree": 0, "too_close_to_tell": 2}, "on_each_pair's_order": {"agree": 10, "disagree": 3, "too_close_to_tell": 2}, "mean_difference": 0.0372, "mean_absolute_difference_as_percent_of_the_mean_size": 37.8, "mean_absolute_difference_in_changes_between_members_as_percent_of_their_mean_size": 59.3}, "PBEsol+SOC against r²SCAN": {"on_each_member's_sign": {"agree": 2, "disagree": 0, "too_close_to_tell": 2}, "on_each_pair's_order": {"agree": 5, "disagree": 0, "too_close_to_tell": 1}, "mean_difference": 0.0273, "mean_absolute_difference_as_percent_of_the_mean_size": 23.7, "mean_absolute_difference_in_changes_between_members_as_percent_of_their_mean_size": 24.5}}}, {"quantity": "the excess energy over the bulk and any surplus element, for the nominal surface, in J/m²", "methods_and_checks": [{"for": ["0.46 nm, of W4C4", "0.65 nm, of W8C8", "0.83 nm, of W13C13", "0.97 nm, of W18C18"], "about": "Plane-wave DFT in VASP, for perfect, free-standing cuts through the crystal, relaxed in r²SCAN in their shortest repeat, and scaled to each other method's lattice. PBEsol+SOC has spin–orbit coupling. Sizes are nominal. The ballistic conductance counts the open channels at 300 K, and isn't a resistivity. It hasn't been checked against measurements."}, {"for": ["1.19 nm, of W27C27", "1.49 nm, of W42C42"], "about": "Plane-wave DFT in VASP, for perfect, free-standing cuts through the crystal, relaxed in r²SCAN in their shortest repeat, and scaled to each other method's lattice. Sizes are nominal. The ballistic conductance counts the open channels at 300 K, and isn't a resistivity. It hasn't been checked against measurements."}], "members": [{"member": "0.46 nm, of W4C4", "note": "An atom moved by 0.9 Å from the ideal cut, so this has partly rebuilt itself, and may no longer have the named faces or the crystal's packing. In r²SCAN, PBEsol, RPBE and PBEsol+SOC it has a gap, so only thermal carriers conduct, and their number is very unsure, as these functionals usually underestimate gaps. The work function is then counted from within that gap.", "r²SCAN": 3.79, "PBEsol": 4.14, "RPBE": 3.28}, {"member": "0.65 nm, of W8C8", "note": "It has moments in r²SCAN, unlike the bulk in these runs. r²SCAN tends to overestimate a metal's moments, so they may be too large or spurious. The methods differ by over half on the largest moment, which is part of their spread. In r²SCAN, PBEsol, RPBE and PBEsol+SOC it has a gap, so only thermal carriers conduct, and their number is very unsure, as these functionals usually underestimate gaps. The work function is then counted from within that gap.", "r²SCAN": 4.15, "PBEsol": 4.4, "RPBE": 3.63}, {"member": "0.83 nm, of W13C13", "note": "It has moments in r²SCAN, unlike the bulk in these runs. r²SCAN tends to overestimate a metal's moments, so they may be too large or spurious. In r²SCAN two starts ended in different states of the spins, and this is the lowest that we found. PBEsol's state has some spin, which PBEsol+SOC leaves out, so their difference needn't have the size, or even the sign, of spin–orbit coupling's own effect.", "r²SCAN": 4.43, "PBEsol": 4.65, "RPBE": 3.88}, {"member": "0.97 nm, of W18C18", "note": "It has moments in r²SCAN, unlike the bulk in these runs. r²SCAN tends to overestimate a metal's moments, so they may be too large or spurious. The methods differ by over half on the largest moment, which is part of their spread. In r²SCAN two starts ended in different states of the spins, and this is the lowest that we found. In r²SCAN the conductance changes by over half within 0.1 eV of the chemical potential, so a small error in the levels would move it much.", "r²SCAN": 4.58, "PBEsol": 4.8, "RPBE": 4.02}, {"member": "1.19 nm, of W27C27", "note": "It has moments in r²SCAN, unlike the bulk in these runs. r²SCAN tends to overestimate a metal's moments, so they may be too large or spurious.", "r²SCAN": 4.44, "PBEsol": 4.66, "RPBE": 3.9}, {"member": "1.49 nm, of W42C42", "note": "It has moments in r²SCAN, unlike the bulk in these runs. r²SCAN tends to overestimate a metal's moments, so they may be too large or spurious. The methods differ by over half on the largest moment, which is part of their spread.", "r²SCAN": 4.43, "PBEsol": 4.65, "RPBE": 3.9}], "agreement": {"margin": 0.03, "all methods": {"on_each_member's_sign": {"agree": 6, "disagree": 0}, "on_each_pair's_order": {"agree": 12, "disagree": 0, "too_close_to_tell": 3}}, "PBEsol against r²SCAN": {"on_each_member's_sign": {"agree": 6, "disagree": 0}, "on_each_pair's_order": {"agree": 12, "disagree": 0, "too_close_to_tell": 3}, "mean_difference": 0.247, "mean_absolute_difference_as_percent_of_the_mean_size": 5.7, "mean_absolute_difference_in_changes_between_members_as_percent_of_their_mean_size": 15.4}, "RPBE against r²SCAN": {"on_each_member's_sign": {"agree": 6, "disagree": 0}, "on_each_pair's_order": {"agree": 12, "disagree": 0, "too_close_to_tell": 3}, "mean_difference": -0.535, "mean_absolute_difference_as_percent_of_the_mean_size": 12.4, "mean_absolute_difference_in_changes_between_members_as_percent_of_their_mean_size": 7.3}}}]}